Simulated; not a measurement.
{"series": "Adsorption of the methylchlorosilanes on α-cristobalite SiO₂(101) with 4.9 Si–CH₃ per nm², beyond DFT", "what_changes": "the number of Cl", "about": "These values are gathered from the members' own records, and the series may have further members that aren't given here. A pair of members is compared in the methods that have both. The methods disagree on it if two put it in opposite orders, each by more than any stated margin, and it's otherwise too close to tell if one is within that margin. Signs are counted likewise. A percentage is null where the mean size is within the margin. Agreement between methods doesn't show that they're right.", "quantities": [{"quantity": "adsorption energy, in eV", "methods_and_checks": ["Plane-wave PAW DFT, with one adsorbate in a periodic slab's cell. A learned potential proposed the poses, r²SCAN+rVV10 relaxed the best, and the other functionals took its lowest structure, which they relaxed again on metals and left as it was elsewhere, so another form may be lower in them. Each value is for the lowest structure found in which the adsorbate stays whole, counted from the clean slab and the free adsorbate, and is negative for binding. A member that reacted in every start, or in effect in its lowest structure, is missing. Reactions weren't searched for and no barrier was calculated, so a member with no remark on a lower product may be only metastable too. Members can also differ in their cell, as each one's coverage shows, and unlike surfaces in their slab's thickness and in how fully they're ended. The methods beyond DFT are single points on r²SCAN+rVV10's structures. The RPA takes the whole slab and PBEsol's orbitals, and rSE adds renormalised single excitations. A CCSD(T)-corrected value is RPA+rSE's on the slab, or failing that r²SCAN+rVV10's, plus CCSD(T)'s difference from it on a capped cluster."], "members": [{"member": "SiMe3Cl", "note": "0.6 per nm²; no bond to the surface; in r²SCAN+rVV10 its class is unchecked against measurements; in CCSD(T) its class is unchecked against measurements", "CCSD(T)-corrected": -0.29, "RPA+rSE": -0.3, "RPA": -0.23, "r²SCAN+rVV10": -0.32, "rev-vdW-DF2": -0.31, "RPBE-D3": -0.39, "HSE06-D3": -0.4, "ωB97M-V": -0.36}, {"member": "SiCl4", "note": "0.6 per nm²; no bond to the surface; in r²SCAN+rVV10 its class is unchecked against measurements; in CCSD(T) its class is unchecked against measurements", "CCSD(T)-corrected": -0.27, "RPA+rSE": -0.29, "RPA": -0.19, "r²SCAN+rVV10": -0.29, "rev-vdW-DF2": -0.25, "RPBE-D3": -0.31, "HSE06-D3": -0.37, "ωB97M-V": -0.35}], "agreement": {"margin": 0.05, "all methods": {"on_each_member's_sign": {"agree": 2, "disagree": 0}, "on_each_pair's_order": {"agree": 0, "disagree": 0, "too_close_to_tell": 1}}, "RPA+rSE against CCSD(T)-corrected": {"on_each_member's_sign": {"agree": 2, "disagree": 0}, "on_each_pair's_order": {"agree": 0, "disagree": 0, "too_close_to_tell": 1}, "mean_difference": -0.015, "mean_absolute_difference_as_percent_of_the_mean_size": 5.4, "mean_absolute_difference_in_changes_between_members_as_percent_of_their_mean_size": null}, "RPA against CCSD(T)-corrected": {"on_each_member's_sign": {"agree": 2, "disagree": 0}, "on_each_pair's_order": {"agree": 0, "disagree": 0, "too_close_to_tell": 1}, "mean_difference": 0.07, "mean_absolute_difference_as_percent_of_the_mean_size": 25.0, "mean_absolute_difference_in_changes_between_members_as_percent_of_their_mean_size": null}, "r²SCAN+rVV10 against CCSD(T)-corrected": {"on_each_member's_sign": {"agree": 2, "disagree": 0}, "on_each_pair's_order": {"agree": 0, "disagree": 0, "too_close_to_tell": 1}, "mean_difference": -0.025, "mean_absolute_difference_as_percent_of_the_mean_size": 8.9, "mean_absolute_difference_in_changes_between_members_as_percent_of_their_mean_size": null}, "rev-vdW-DF2 against CCSD(T)-corrected": {"on_each_member's_sign": {"agree": 2, "disagree": 0}, "on_each_pair's_order": {"agree": 0, "disagree": 0, "too_close_to_tell": 1}, "mean_difference": 0.0, "mean_absolute_difference_as_percent_of_the_mean_size": 7.1, "mean_absolute_difference_in_changes_between_members_as_percent_of_their_mean_size": null}, "RPBE-D3 against CCSD(T)-corrected": {"on_each_member's_sign": {"agree": 2, "disagree": 0}, "on_each_pair's_order": {"agree": 0, "disagree": 0, "too_close_to_tell": 1}, "mean_difference": -0.07, "mean_absolute_difference_as_percent_of_the_mean_size": 25.0, "mean_absolute_difference_in_changes_between_members_as_percent_of_their_mean_size": null}, "HSE06-D3 against CCSD(T)-corrected": {"on_each_member's_sign": {"agree": 2, "disagree": 0}, "on_each_pair's_order": {"agree": 0, "disagree": 0, "too_close_to_tell": 1}, "mean_difference": -0.105, "mean_absolute_difference_as_percent_of_the_mean_size": 37.5, "mean_absolute_difference_in_changes_between_members_as_percent_of_their_mean_size": null}, "ωB97M-V against CCSD(T)-corrected": {"on_each_member's_sign": {"agree": 2, "disagree": 0}, "on_each_pair's_order": {"agree": 0, "disagree": 0, "too_close_to_tell": 1}, "mean_difference": -0.075, "mean_absolute_difference_as_percent_of_the_mean_size": 26.8, "mean_absolute_difference_in_changes_between_members_as_percent_of_their_mean_size": null}}}]}